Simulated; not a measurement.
{"series": "Core-level shifts of the host's atoms around a guest on a site of Zn next to Ga on a site of Zn in wurtzite ZnO", "what_changes": "the guest and the charge, and with them at times the shape or the kind of site", "about": "These values are gathered from the members' own records, and the series may have further members that aren't given here. A pair of members is compared in the methods that have both. The methods disagree on it if two put it in opposite orders, each by more than any stated margin, and it's otherwise too close to tell if one is within that margin. Signs are counted likewise. A percentage is null where the mean size is within the margin. Agreement between methods doesn't show that they're right.", "quantities": [{"quantity": "the O 1s shift of any O that is bonded to H, or else of the defect's own O, or else of the one whose bonds it changes most, or if our count of bonds finds none, of the one within 5.5 Å that has the largest initial-state shift, against its own site in the perfect crystal (or, if it's on none, the mean of the sites), in eV", "methods_and_checks": ["Each is a ΔSCF shift in VASP, with a whole core hole, on r²SCAN's structure in a cell of 140 sites, and is positive for a higher binding energy. A small v is a vacancy. This method missed its lab check: r²SCAN's shifts of hosts' atoms were a mean 56% off those measured for the same bonds at surfaces, at interfaces and in films, mostly too large at charged defects and too small at neutral ones, and its shifts of guests were 89% off. That of Si–H in silicon had the wrong sign, and no metal's line was checked."], "members": [{"member": "Ag_Zn–Ga_Zn(0)", "note": "The O is on or near a site of its own, 1.8 Å from the nearest part of the defect, and has 1 Ga at 1.82 Å, 2 Zn at 1.96 to 1.97 Å and 1 Ag at 2.37 Å. Another O's initial-state shift in r²SCAN is the other way, -0.58 eV against this one's +0.06.", "r²SCAN": 0.07, "HSE06": 0.11, "PBEsol": 0.05}, {"member": "Cu_Zn–Ga_Zn(0)", "note": "The O is on or near a site of its own, 1.8 Å from the nearest part of the defect, and has 1 Ga at 1.83 Å, 2 Zn at 1.97 Å and 1 Cu at 2.38 Å. Another O's initial-state shift in r²SCAN is the other way, -0.50 eV against this one's +0.02.", "r²SCAN": 0.01, "HSE06": -0.02, "PBEsol": 0.02}], "agreement": {"margin": 0.1, "all methods": {"on_each_member's_sign": {"agree": 0, "disagree": 0, "too_close_to_tell": 2}, "on_each_pair's_order": {"agree": 0, "disagree": 0, "too_close_to_tell": 1}}, "HSE06 against r²SCAN": {"on_each_member's_sign": {"agree": 0, "disagree": 0, "too_close_to_tell": 2}, "on_each_pair's_order": {"agree": 0, "disagree": 0, "too_close_to_tell": 1}, "mean_difference": 0.005, "mean_absolute_difference_as_percent_of_the_mean_size": null, "mean_absolute_difference_in_changes_between_members_as_percent_of_their_mean_size": null}, "PBEsol against r²SCAN": {"on_each_member's_sign": {"agree": 0, "disagree": 0, "too_close_to_tell": 2}, "on_each_pair's_order": {"agree": 0, "disagree": 0, "too_close_to_tell": 1}, "mean_difference": -0.005, "mean_absolute_difference_as_percent_of_the_mean_size": null, "mean_absolute_difference_in_changes_between_members_as_percent_of_their_mean_size": null}}}]}